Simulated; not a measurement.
{"series": "Diffusion of Ru in place of Co, with one Co vacancy, along grain boundaries of CoAl (CsCl type)", "what_changes": "the boundary", "about": "These values are gathered from the members' own records, and the series may have further members that aren't given here. A pair of members is compared in the methods that have both. The methods disagree on it if two put it in opposite orders, each by more than any stated margin, and it's otherwise too close to tell if one is within that margin. Signs are counted likewise. A percentage is null where the mean size is within the margin. Agreement between methods doesn't show that they're right.", "quantities": [{"quantity": "migration barrier in the easiest direction, in eV", "methods_and_checks": ["Each migration barrier counts from the lowest state in its own cell, so a boundary that binds the mover can have a higher one than the crystal and still carry more. A migration barrier leaves out the cost of forming the defect. Antisites weren't sought beside a guest, while one of the host's own defects stands for any small group that was found with that atom less or more. Too few measurements could be compared to pass or fail our migration barriers in conducting compounds. The mean error of r²SCAN was 1.56 eV for 3 loosely measured activation energies of guests in films of TiN (205% of their size, with all of ours too high). Such measurements disagree widely, and a film may have open gaps between its grains."], "members": [{"member": "Σ3 (112)[1-10] symmetric tilt boundary"}, {"member": "Σ5 (310)[001] symmetric tilt boundary"}, {"member": "Σ9 (221)[1-10] symmetric tilt boundary"}]}, {"quantity": "segregation energy of the lowest state, in eV (negative where it's bound)", "methods_and_checks": ["Each migration barrier counts from the lowest state in its own cell, so a boundary that binds the mover can have a higher one than the crystal and still carry more. A migration barrier leaves out the cost of forming the defect. Antisites weren't sought beside a guest, while one of the host's own defects stands for any small group that was found with that atom less or more. Too few measurements could be compared to pass or fail our migration barriers in conducting compounds. The mean error of r²SCAN was 1.56 eV for 3 loosely measured activation energies of guests in films of TiN (205% of their size, with all of ours too high). Such measurements disagree widely, and a film may have open gaps between its grains."], "members": [{"member": "Σ3 (112)[1-10] symmetric tilt boundary"}, {"member": "Σ5 (310)[001] symmetric tilt boundary"}, {"member": "Σ9 (221)[1-10] symmetric tilt boundary"}]}, {"quantity": "migration barrier in the easiest direction less the perfect crystal's, in eV", "methods_and_checks": ["Each migration barrier counts from the lowest state in its own cell, so a boundary that binds the mover can have a higher one than the crystal and still carry more. A migration barrier leaves out the cost of forming the defect. Antisites weren't sought beside a guest, while one of the host's own defects stands for any small group that was found with that atom less or more. Too few measurements could be compared to pass or fail our migration barriers in conducting compounds. The mean error of r²SCAN was 1.56 eV for 3 loosely measured activation energies of guests in films of TiN (205% of their size, with all of ours too high). Such measurements disagree widely, and a film may have open gaps between its grains."], "members": [{"member": "Σ3 (112)[1-10] symmetric tilt boundary"}, {"member": "Σ5 (310)[001] symmetric tilt boundary"}, {"member": "Σ9 (221)[1-10] symmetric tilt boundary"}]}, {"quantity": "activation energy of that mover's dilute flux in the easiest direction less the perfect crystal's, in eV (with the segregation energy counted)", "methods_and_checks": ["Each migration barrier counts from the lowest state in its own cell, so a boundary that binds the mover can have a higher one than the crystal and still carry more. A migration barrier leaves out the cost of forming the defect. Antisites weren't sought beside a guest, while one of the host's own defects stands for any small group that was found with that atom less or more. Too few measurements could be compared to pass or fail our migration barriers in conducting compounds. The mean error of r²SCAN was 1.56 eV for 3 loosely measured activation energies of guests in films of TiN (205% of their size, with all of ours too high). Such measurements disagree widely, and a film may have open gaps between its grains."], "members": [{"member": "Σ3 (112)[1-10] symmetric tilt boundary"}, {"member": "Σ5 (310)[001] symmetric tilt boundary"}, {"member": "Σ9 (221)[1-10] symmetric tilt boundary"}]}]}